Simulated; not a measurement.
{"series": "Core-level shifts of Al in 4H-SiC", "what_changes": "its site, its partner and the charge", "about": "These values are gathered from the members' own records, and the series may have further members that aren't given here. A pair of members is compared in the methods that have both. The methods disagree on it if two put it in opposite orders, each by more than any stated margin, and it's otherwise too close to tell if one is within that margin. Signs are counted likewise. A percentage is null where the mean size is within the margin. Agreement between methods doesn't show that they're right.", "quantities": [{"quantity": "its Al 2p shift, against the line of Al_Si(-1) in the same crystal, in eV", "methods_and_checks": ["Each is a ΔSCF shift in VASP, with a whole core hole, on r²SCAN's structure in a cell of 160 sites, and is positive for a higher binding energy. A small v is a vacancy. This method missed its lab check: r²SCAN's shifts of hosts' atoms were a mean 56% off those measured for the same bonds at surfaces, at interfaces and in films, mostly too large at charged defects and too small at neutral ones, and its shifts of guests were 89% off. That of Si–H in silicon had the wrong sign, and no metal's line was checked. In our tests on a few gas molecules, the frozen core of this PAW file for Al put two Al 2p shifts a mean 0.15 eV (12%) off all-electron ΔSCF's in PySCF."], "members": [{"member": "Al_C(-1)", "note": "The Al has 4 Si at 2.17 to 2.18 Å. The site of C that holds Al is of kind 2 of 2, which has 4 Si at 1.89 Å in the perfect crystal. In the search for starts, the same atoms had a lower state as another defect, so this one is metastable.", "r²SCAN": -3.19, "HSE06": -3.1, "PBEsol": -2.76}, {"member": "Al_Si–As_Si(0)", "note": "The Al has 4 C at 1.97 to 1.99 Å. The site of Si that holds Al is of kind 2 of 2, which has 4 C at 1.89 to 1.90 Å in the perfect crystal. The site of Si that holds As is of kind 1 of 2, which has 4 C at 1.88 to 1.89 Å in the perfect crystal.", "r²SCAN": 0.42, "HSE06": 0.43, "PBEsol": 0.41}, {"member": "Al_Si–B_C(0)", "note": "The Al has 3 C at 1.94 Å and 1 B at 2.30 Å. The site of C that holds B is of kind 2 of 2, which has 4 Si at 1.89 Å in the perfect crystal. The site of Si that holds Al is of kind 2 of 2, which has 4 C at 1.89 to 1.90 Å in the perfect crystal.", "r²SCAN": 1.03, "HSE06": 1.23, "PBEsol": 0.95}, {"member": "Al_Si–B_Si(0)", "note": "The Al has 4 C at 1.97 to 2.05 Å. The site of Si that holds Al is of kind 1 of 2, which has 4 C at 1.88 to 1.89 Å in the perfect crystal. The site of Si that holds B is of kind 2 of 2, which has 4 C at 1.89 to 1.90 Å in the perfect crystal.", "r²SCAN": 0.63, "HSE06": 0.68, "PBEsol": 0.6}, {"member": "Al_Si–C_Si(-1)", "note": "The Al has 4 C at 1.97 to 2.01 Å. The site of Si that holds C is of kind 1 of 2, which has 4 C at 1.88 to 1.89 Å in the perfect crystal. The site of Si that holds Al is of kind 1 of 2, which has 4 C at 1.88 to 1.89 Å in the perfect crystal.", "r²SCAN": 0.01, "HSE06": 0.0, "PBEsol": 0.0}, {"member": "Al_Si–C_i(+1)", "note": "The Al has 5 C at 1.93 to 2.46 Å. The site of Si that holds Al is of kind 2 of 2, which has 4 C at 1.89 to 1.90 Å in the perfect crystal. The site of C that holds C and C is of kind 2 of 2, which has 4 Si at 1.89 Å in the perfect crystal.", "r²SCAN": 1.44, "HSE06": 1.48, "PBEsol": 1.38}, {"member": "Al_Si–C_i(+3)", "note": "The Al has 5 C at 1.87 to 2.13 Å and 2 Si at 2.49 Å. The site of Si that holds Al is of kind 1 of 2, which has 4 C at 1.88 to 1.89 Å in the perfect crystal.", "r²SCAN": 2.88, "HSE06": 2.95, "PBEsol": 2.73}, {"member": "Al_Si–C_i(-1)", "note": "The Al has 5 C at 1.95 to 2.12 Å. The site of Si that holds Al is of kind 1 of 2, which has 4 C at 1.88 to 1.89 Å in the perfect crystal. The site of C that holds C and C is of kind 1 of 2, which has 4 Si at 1.88 to 1.90 Å in the perfect crystal.", "r²SCAN": 0.65, "HSE06": 0.65, "PBEsol": 0.64}, {"member": "Al_Si–Cl_C(+2)", "note": "The Al has 3 C at 1.91 Å and 1 Cl at 2.38 Å. The site of Si that holds Al is of kind 1 of 2, which has 4 C at 1.88 to 1.89 Å in the perfect crystal. The site of C that holds Cl is of kind 2 of 2, which has 4 Si at 1.89 Å in the perfect crystal.", "r²SCAN": 1.98, "HSE06": 1.99, "PBEsol": 1.88}, {"member": "Al_Si–Cl_C(-2)", "note": "The Al has 3 C at 1.92 to 1.93 Å and 1 Cl at 2.23 Å. The site of C that holds Cl is of kind 1 of 2, which has 4 Si at 1.88 to 1.90 Å in the perfect crystal. The site of Si that holds Al is of kind 1 of 2, which has 4 C at 1.88 to 1.89 Å in the perfect crystal.", "r²SCAN": 0.7, "HSE06": 0.72, "PBEsol": 0.6}, {"member": "Al_Si–Cl_C(0)", "note": "The Al has 3 C at 1.91 Å and 1 Cl at 2.28 Å. The site of Si that holds Al is of kind 2 of 2, which has 4 C at 1.89 to 1.90 Å in the perfect crystal. The site of C that holds Cl is of kind 1 of 2, which has 4 Si at 1.88 to 1.90 Å in the perfect crystal.", "r²SCAN": 1.36, "HSE06": 1.39, "PBEsol": 1.28}, {"member": "Al_Si–F_C(+2)", "note": "The Al has 3 C at 1.92 to 1.93 Å and 1 F at 2.02 Å. The site of C that holds F is of kind 2 of 2, which has 4 Si at 1.89 Å in the perfect crystal. The site of Si that holds Al is of kind 2 of 2, which has 4 C at 1.89 to 1.90 Å in the perfect crystal.", "r²SCAN": 2.28, "HSE06": 2.31, "PBEsol": 2.19}, {"member": "Al_Si–F_C(0)", "note": "The Al has 1 F at 1.85 Å and 3 C at 1.93 to 1.95 Å. The site of C that holds F is of kind 2 of 2, which has 4 Si at 1.89 Å in the perfect crystal. The site of Si that holds Al is of kind 2 of 2, which has 4 C at 1.89 to 1.90 Å in the perfect crystal.", "r²SCAN": 1.47, "HSE06": 1.49, "PBEsol": 1.38}, {"member": "Al_Si–F_i(0)", "note": "The Al has 1 F at 1.72 Å, 3 C at 1.92 to 1.95 Å and 3 Si at 2.62 to 2.64 Å. The site of Si that holds Al is of kind 1 of 2, which has 4 C at 1.88 to 1.89 Å in the perfect crystal.", "r²SCAN": 1.24, "HSE06": 1.24, "PBEsol": 1.16}, {"member": "Al_Si–H_i(0)", "note": "The Al has 1 H at 1.71 Å and 3 C at 1.90 to 1.94 Å. The site of Si that holds Al is of kind 1 of 2, which has 4 C at 1.88 to 1.89 Å in the perfect crystal.", "r²SCAN": 1.27, "HSE06": 1.3, "PBEsol": 1.2}, {"member": "Al_Si–N_C(0)", "note": "The Al has 3 C at 1.96 to 1.97 Å and 1 N at 2.00 Å. The site of Si that holds Al is of kind 1 of 2, which has 4 C at 1.88 to 1.89 Å in the perfect crystal. The site of C that holds N is of kind 1 of 2, which has 4 Si at 1.88 to 1.90 Å in the perfect crystal.", "r²SCAN": 1.08, "HSE06": 1.09, "PBEsol": 1.02}, {"member": "Al_Si–O_C(+1)", "note": "The Al has 3 C at 1.94 Å and 1 O at 2.07 Å. The site of Si that holds Al is of kind 1 of 2, which has 4 C at 1.88 to 1.89 Å in the perfect crystal. The site of C that holds O is of kind 1 of 2, which has 4 Si at 1.88 to 1.90 Å in the perfect crystal.", "r²SCAN": 1.86, "HSE06": 1.88, "PBEsol": 1.76}, {"member": "Al_Si–O_C(-1)", "note": "The Al has 1 O at 1.91 Å and 3 C at 1.97 to 2.02 Å. The site of Si that holds Al is of kind 1 of 2, which has 4 C at 1.88 to 1.89 Å in the perfect crystal. The site of C that holds O is of kind 1 of 2, which has 4 Si at 1.88 to 1.90 Å in the perfect crystal.", "r²SCAN": 0.72, "HSE06": 0.74, "PBEsol": 0.7}, {"member": "Al_Si–O_i(+1)", "note": "The Al has 1 O at 1.91 Å and 3 C at 1.91 to 1.97 Å. The site of Si that holds Al is of kind 1 of 2, which has 4 C at 1.88 to 1.89 Å in the perfect crystal. The site of C that holds C and O is of kind 1 of 2, which has 4 Si at 1.88 to 1.90 Å in the perfect crystal. With the hole the lowest empty level lies only 0.17 eV in PBEsol above the highest filled one, at this k-point. So some charge may have fallen towards that hole, or another final state may lie close by, and this shift is less sure.", "r²SCAN": 1.8, "HSE06": 1.85, "PBEsol": 1.71}, {"member": "Al_Si–O_i(-1)", "note": "The Al has 4 C at 1.99 to 2.07 Å and 1 O at 2.20 Å. The site of Si that holds Al is of kind 1 of 2, which has 4 C at 1.88 to 1.89 Å in the perfect crystal.", "r²SCAN": 0.28, "HSE06": 0.28, "PBEsol": 0.25}, {"member": "Al_Si–P_C(0)", "note": "The Al has 3 C at 1.94 Å and 1 P at 2.23 Å. The site of C that holds P is of kind 2 of 2, which has 4 Si at 1.89 Å in the perfect crystal. The site of Si that holds Al is of kind 1 of 2, which has 4 C at 1.88 to 1.89 Å in the perfect crystal.", "r²SCAN": 0.5, "HSE06": 0.52, "PBEsol": 0.48}, {"member": "Al_Si–P_Si(0)", "note": "The Al has 4 C at 1.96 to 2.01 Å. The site of Si that holds Al is of kind 1 of 2, which has 4 C at 1.88 to 1.89 Å in the perfect crystal. The site of Si that holds P is of kind 1 of 2, which has 4 C at 1.88 to 1.89 Å in the perfect crystal.", "r²SCAN": 0.51, "HSE06": 0.51, "PBEsol": 0.49}, {"member": "Al_Si–Si_C(+1)", "note": "The Al has 4 C at 1.92 to 2.25 Å and 4 Si at 2.47 to 2.57 Å. The site of Si that holds Al is of kind 1 of 2, which has 4 C at 1.88 to 1.89 Å in the perfect crystal. The site of C that holds Si is of kind 2 of 2, which has 4 Si at 1.89 Å in the perfect crystal. With the hole the lowest empty level lies only 0.15 eV in PBEsol above the highest filled one, at this k-point. So some charge may have fallen towards that hole, or another final state may lie close by, and this shift is less sure.", "r²SCAN": 1.68, "HSE06": 1.77, "PBEsol": 1.58}, {"member": "Al_Si–Ti_Si(-1)", "note": "The Al has 4 C at 1.97 to 1.98 Å. The site of Si that holds Al is of kind 2 of 2, which has 4 C at 1.89 to 1.90 Å in the perfect crystal. The site of Si that holds Ti is of kind 1 of 2, which has 4 C at 1.88 to 1.89 Å in the perfect crystal.", "r²SCAN": 0.08, "HSE06": 0.09, "PBEsol": 0.08}, {"member": "Al_Si–V_Si(0)", "note": "The Al has 4 C at 1.96 to 2.03 Å. The site of Si that holds Al is of kind 2 of 2, which has 4 C at 1.89 to 1.90 Å in the perfect crystal. The site of Si that holds V is of kind 1 of 2, which has 4 C at 1.88 to 1.89 Å in the perfect crystal.", "r²SCAN": 0.6, "HSE06": 0.62, "PBEsol": 0.59}, {"member": "Al_Si–v_C(+1)", "note": "The Al has 3 C at 1.93 Å. The empty site of C is of kind 2 of 2, which has 4 Si at 1.89 Å in the perfect crystal. The site of Si that holds Al is of kind 1 of 2, which has 4 C at 1.88 to 1.89 Å in the perfect crystal.", "r²SCAN": 1.56, "HSE06": 1.63, "PBEsol": 1.52}, {"member": "Al_Si–v_C(-1)", "note": "The Al has 3 C at 1.97 to 2.04 Å. The empty site of C is of kind 1 of 2, which has 4 Si at 1.88 to 1.90 Å in the perfect crystal. The site of Si that holds Al is of kind 1 of 2, which has 4 C at 1.88 to 1.89 Å in the perfect crystal. In the search for starts, another spin was too close to this closed shell to tell which is lower.", "r²SCAN": 0.64, "HSE06": 0.71, "PBEsol": 0.65}], "agreement": {"margin": 0.1, "all methods": {"on_each_member's_sign": {"agree": 25, "disagree": 0, "too_close_to_tell": 2}, "on_each_pair's_order": {"agree": 319, "disagree": 0, "too_close_to_tell": 32}}, "HSE06 against r²SCAN": {"on_each_member's_sign": {"agree": 25, "disagree": 0, "too_close_to_tell": 2}, "on_each_pair's_order": {"agree": 320, "disagree": 0, "too_close_to_tell": 31}, "mean_difference": 0.0359, "mean_absolute_difference_as_percent_of_the_mean_size": 3.1, "mean_absolute_difference_in_changes_between_members_as_percent_of_their_mean_size": 3.9}, "PBEsol against r²SCAN": {"on_each_member's_sign": {"agree": 25, "disagree": 0, "too_close_to_tell": 2}, "on_each_pair's_order": {"agree": 322, "disagree": 0, "too_close_to_tell": 29}, "mean_difference": -0.0374, "mean_absolute_difference_as_percent_of_the_mean_size": 5.9, "mean_absolute_difference_in_changes_between_members_as_percent_of_their_mean_size": 7.5}}}]}